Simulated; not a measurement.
{"material": "I4₁md TaP(001) on Fm-3m SrO(100)", "family": "metals on semiconductors and insulators", "design": {"substrate": "SrO", "film": "TaP", "fit": 1}, "method": "One abrupt interface between two stoichiometric slabs in vacuum, at 0 K, with the film strained to the substrate. The bulk runs that line the slabs up are on that build too, but HSE06's edges are from an earlier one, and keep the places that they have there against the middle of r²SCAN+rVV10's gap. Indices are on the axes of each space group's standard setting. Each crystal was relaxed beforehand in r²SCAN+rVV10 in VASP. The learned potential PET-MAD ranked its faces and endings, and with D3 chose the arrangement, and but for magnetic metals and some other magnets set the film's thinning and inner displacements and each slab's far face, which DFT holds as they are. On earlier builds of our DFT code (PAW, 480 eV, dipole correction), r²SCAN+rVV10 first relaxed up to 6 Å on each side of the interface, and the same atoms of each slab alone, for up to three pairs of endings. The reported pair is the one that then had the highest work of separation less the cost of its two cuts, which is the potential's less what the bare slabs gain in DFT. The (001) of TaP is cut with its metal outermost. Wherever its bare slab's outer plane isn't yet wholly of P, the method starts that slab again with its outer bilayer slid and turned over, so that each Ta lies over an atom of P in the next bilayer, and each P over one of Ta. The film is then joined to the substrate again. PET-MAD, with D3, tries 48 placings of the two relaxed slabs as rigid bodies, and r²SCAN+rVV10 relaxes the best. That cell ends 0.89 J/m² below the first, so it's reported, and its positions from the learned potential are that placing's. In the reported joined cell, TaP's outer plane is wholly of P. The other bare slab is the search's own, and may not be its lowest. Band edges are those of the unstrained bulk crystals in HSE06, plus any spin–orbit shift, lined up by the atoms' potentials in each slab's middle, and followed to the interface along any field there. The spin–orbit shifts of SrO are from r²SCAN in VASP.", "check_against_measurements": {"summary": "The barriers were compared with published measurements on 249 pairs, whatever face was measured and with a pair's two barriers related by its measured gap, and were 0.45 eV off for electrons and 0.53 for holes (root mean square), with the largest misses on wide gaps. Their differences between two substrates under one metal beat predicting none, though for electrons only narrowly without the gaps of over 5 eV, but those between two metals on one substrate didn't: they were 0.44 eV off against 0.38, though 70% of those measured at 0.2 eV or more had the right sign. The works were compared with those of 62 pairs, mostly from liquid drops on ceramics or glass and then raised by 28% (the median by which the solid metals' calculated surface energies exceed their liquids' measured surface tensions), and were 0.76 J/m² too high on average, most of all on nitrides, SiC and diamond, and their differences were worse than predicting none (1.04 against 0.54 J/m²). The dipole is unchecked. Where two metals' barriers were calculated to differ by 0.65 eV or more, the measured difference was typically a third of that, so a ranking of metals is the calculation's, and may not hold in real contacts. The 25 electron barriers that were calculated at 0.6 eV or less, with 1.5 eV or more for holes, were 0.5 eV too low on average. About a fifth of the library was added after this comparison: most of its magnets, ordered alloys and semimetals, every crystal of over 24 atoms, and those with Pr, Nd or a noble gas. Eleven electron barriers with those metals, seven of them Cr's, were then 0.77 eV off, or 0.43 without Cr on BN, which was 2.2 eV too low. Three more were stopped unfinished.", "properties": {"electron barrier": {"bar": "missed, with an error in a change of substrate of 0.63 eV, against a bar of 0.40 and 1.31 for predicting no change", "least_change_taken_as_resolved": "0.65 eV"}, "hole barrier": {"bar": "missed, with an error in a change of substrate of 0.80 eV, against a bar of 0.40 and 1.71 for predicting no change", "least_change_taken_as_resolved": "0.8 eV"}}, "failed": {"a barrier's change between two metals on one substrate": "an error of 0.44 eV, against a bar of 0.40 and 0.38 for predicting no change", "work of separation": "an error in a change of 1.04 J/m², against a bar of 0.45 and 0.54 for predicting no change"}}, "known_limit": "Against measurements of liquid metals on crystals with a gap, this method's works of separation did worse than predicting no change. They are those of ideal, clean faces, and can be many times the measured ones, above all on diamond, SiC and nitrides. Our DFT code often warns that a k-mesh, which is shifted off Γ, lacks the crystal's symmetry. For 107 bulk crystals with that warning, the HSE06 gaps were within 0.1 eV of VASP's. Its effect on the slabs is untested.", "warnings": ["Nothing tests how far the two crystals would react in time, or whether this interface could be grown. Other faces, endings or oxygen contents can give very different values."], "caution": "Some of these results are doubtful; see the notes after them.", "substrate": {"formula": "SrO", "space_group": "Fm-3m", "lattice_lengths_A": [5.149, 5.149, 5.149], "face": "(100)", "cells_in_the_ending": 1, "outer_planes_before_relaxing": "SrO, SrO at 2.6 Å", "on_the_relaxed_bare_face": "each element's outermost atom lies at a depth of 0.0 Å for Sr and 0.1 Å for O", "hse06_gap_eV": 4.77, "r2scan_rvv10_gap_without_spin_orbit_coupling_eV": 3.75, "spin_orbit_coupling_included": true, "bare_ionisation_energy_eV": 4.79, "bare_electron_affinity_eV": 0.01}, "film": {"formula": "TaP", "space_group": "I4_1md", "lattice_lengths_A": [3.318, 3.318, 11.35], "face": "(001)", "cells_in_the_ending": 1, "outer_planes_before_relaxing": "Ta, P at 0.9 Å, Ta at 2.8 Å", "on_the_relaxed_bare_face": "each element's outermost atom lies at a depth of 0.0 Å for P and 0.9 Å for Ta", "note": "The lattice lengths are the unstrained crystal's, and the bare levels the strained film's.", "bare_work_function_eV": 4.43}, "fit": "5 cells of TaP(001) on 4 of SrO(100), with [120] along [011], in 53.0 Å² and 106 atoms; the film is strained by −1.8% and −1.8% in the plane and +1.9% along its normal", "values": {"electron_barrier_eV": 3.38, "hole_barrier_eV": 1.4, "work_of_separation_J_per_m2": 0.54, "shortest_distance_across_A": 3.12, "interface_dipole_eV": 1.04}, "standard_errors": {}, "definitions": {"electron_barrier_eV": "The substrate's conduction edge less the Fermi level.", "hole_barrier_eV": "The Fermi level less the substrate's valence edge.", "work_of_separation_J_per_m2": "The energy to part the interface into two relaxed slabs, with the film still strained.", "shortest_distance_across_A": "The shortest distance between an atom of the substrate and one of the film.", "interface_dipole_eV": "How far joining raises the film's levels against the substrate's, from where a common vacuum level puts them."}, "search": ["the learned potential PET-MAD, with D3's dispersion, relaxed 32 placings, and has a work of separation of 1.48 J/m² for the first joined cell, against its own bare slabs", "SrO ends, before relaxing and in one cell of its face, in SrO, SrO at 2.6 Å", "TaP ends, before relaxing and in one cell of its face, in Ta, P at 0.9 Å, Ta at 2.8 Å"], "other_endings": [], "bonding": "shortest distance across 3.12 Å (P–Sr, the film's atom first); contacts within 1.17 times their covalent radii and 0.7 Å of both atoms' shortest: P–Sr 9.4 per nm² at 3.12–3.50 Å, Ta–Sr 1.9 per nm² at 3.94 Å", "structure": {"cell_A": [[7.282, 0.0, 0.0], [0.0, 7.282, 0.0], [0.0, 0.0, 44.8]], "symbols": "Sr O Sr O Sr O Sr O Sr O Sr O Sr O Sr O Sr O Sr O Sr O Sr O Sr O Sr O Sr O Sr O Sr O Sr O Sr O Sr O Sr O Sr O Sr O Sr O Sr O Sr O Sr O Sr O P Ta P Ta P Ta P Ta P Ta P Ta P Ta P Ta P Ta P Ta P Ta P Ta P Ta P Ta P Ta P Ta P Ta P Ta P Ta P Ta P Ta P Ta P Ta P Ta P Ta", "substrate_atoms": 56, "positions_from_the_learned_potential_A": [[7.28, 0.0, 7.01], [1.82, 1.82, 7.08], [1.82, 1.82, 9.56], [7.28, 0.0, 9.56], [0.0, 0.0, 12.14], [1.82, 1.82, 12.14], [1.82, 1.82, 14.71], [0.0, 0.0, 14.71], [0.0, 0.0, 17.29], [1.82, 1.82, 17.29], [1.82, 1.82, 19.86], [0.0, 7.28, 19.88], [0.0, 7.28, 22.4], [1.82, 1.82, 22.34], [7.28, 3.64, 7.01], [1.82, 5.46, 7.08], [1.82, 5.46, 9.56], [7.28, 3.64, 9.56], [0.0, 3.64, 12.14], [1.82, 5.46, 12.14], [1.82, 5.46, 14.71], [0.0, 3.64, 14.71], [0.0, 3.64, 17.29], [1.82, 5.46, 17.29], [1.82, 5.46, 19.86], [0.0, 3.64, 19.88], [0.0, 3.64, 22.4], [1.82, 5.46, 22.34], [3.64, 0.0, 7.01], [5.46, 1.82, 7.08], [5.46, 1.82, 9.56], [3.64, 0.0, 9.56], [3.64, 0.0, 12.14], [5.46, 1.82, 12.14], [5.46, 1.82, 14.71], [3.64, 0.0, 14.71], [3.64, 0.0, 17.29], [5.46, 1.82, 17.29], [5.46, 1.82, 19.86], [3.64, 7.28, 19.88], [3.64, 7.28, 22.4], [5.46, 1.82, 22.34], [3.64, 3.64, 7.01], [5.46, 5.46, 7.08], [5.46, 5.46, 9.56], [3.64, 3.64, 9.56], [3.64, 3.64, 12.14], [5.46, 5.46, 12.14], [5.46, 5.46, 14.71], [3.64, 3.64, 14.71], [3.64, 3.64, 17.29], [5.46, 5.46, 17.29], [5.46, 5.46, 19.86], [3.64, 3.64, 19.88], [3.64, 3.64, 22.4], [5.46, 5.46, 22.34], [0.56, 5.92, 37.79], [7.11, 3.73, 36.83], [6.38, 5.19, 34.89], [1.29, 4.46, 33.9], [7.12, 3.73, 32.01], [0.56, 5.91, 31.03], [1.29, 4.45, 29.14], [6.39, 5.18, 28.23], [3.48, 3.73, 25.46], [4.2, 5.91, 26.39], [6.39, 1.55, 37.79], [5.66, 6.65, 36.83], [4.93, 0.82, 34.89], [7.11, 0.09, 33.9], [5.66, 6.64, 32.01], [6.39, 1.54, 31.03], [7.12, 0.08, 29.14], [4.93, 0.81, 28.23], [4.93, 0.81, 25.46], [1.29, 4.45, 26.39], [3.47, 0.09, 37.79], [2.74, 5.19, 36.83], [2.01, 6.64, 34.89], [4.2, 5.92, 33.9], [2.75, 5.18, 32.01], [3.48, 0.08, 31.03], [4.2, 5.91, 29.14], [2.02, 6.64, 28.23], [6.39, 5.18, 25.46], [7.12, 0.08, 26.39], [2.02, 3.0, 37.79], [1.29, 0.82, 36.83], [0.56, 2.27, 34.89], [2.74, 1.55, 33.9], [1.29, 0.81, 32.01], [2.02, 3.0, 31.03], [2.75, 1.54, 29.14], [0.56, 2.27, 28.23], [0.56, 2.27, 25.46], [2.75, 1.54, 26.39], [4.93, 4.46, 37.79], [4.2, 2.28, 36.83], [3.47, 3.73, 34.89], [5.66, 3.0, 33.9], [4.2, 2.27, 32.01], [4.93, 4.45, 31.03], [5.66, 3.0, 29.14], [3.48, 3.72, 28.23], [2.02, 6.64, 25.46], [5.66, 3.0, 26.39]], "relaxed_positions_A": [[7.28, 0.0, 7.01], [1.82, 1.82, 7.08], [1.82, 1.82, 9.56], [7.28, 0.0, 9.56], [0.0, 0.0, 12.14], [1.82, 1.82, 12.14], [1.82, 1.82, 14.71], [0.0, 0.0, 14.71], [0.0, 0.0, 17.29], [1.82, 1.82, 17.29], [1.82, 1.82, 19.86], [-0.0, 7.28, 19.89], [-0.0, 7.29, 22.46], [1.83, 1.81, 22.33], [7.28, 3.64, 7.01], [1.82, 5.46, 7.08], [1.82, 5.46, 9.56], [7.28, 3.64, 9.56], [0.0, 3.64, 12.14], [1.82, 5.46, 12.14], [1.82, 5.46, 14.71], [0.0, 3.64, 14.71], [0.0, 3.64, 17.29], [1.82, 5.46, 17.29], [1.82, 5.47, 19.86], [-0.0, 3.64, 19.88], [-0.0, 3.64, 22.43], [1.81, 5.45, 22.33], [3.64, 0.0, 7.01], [5.46, 1.82, 7.08], [5.46, 1.82, 9.56], [3.64, 0.0, 9.56], [3.64, 0.0, 12.14], [5.46, 1.82, 12.14], [5.46, 1.82, 14.71], [3.64, 0.0, 14.71], [3.64, 0.0, 17.29], [5.46, 1.82, 17.29], [5.46, 1.82, 19.86], [3.64, 7.28, 19.88], [3.63, 7.28, 22.43], [5.46, 1.84, 22.33], [3.64, 3.64, 7.01], [5.46, 5.46, 7.08], [5.46, 5.46, 9.56], [3.64, 3.64, 9.56], [3.64, 3.64, 12.14], [5.46, 5.46, 12.14], [5.46, 5.46, 14.71], [3.64, 3.64, 14.71], [3.64, 3.64, 17.29], [5.46, 5.46, 17.29], [5.46, 5.47, 19.86], [3.64, 3.64, 19.86], [3.64, 3.64, 22.37], [5.45, 5.48, 22.33], [0.56, 5.91, 37.78], [7.11, 3.73, 36.82], [6.38, 5.18, 34.88], [1.29, 4.46, 33.88], [7.11, 3.72, 31.99], [0.56, 5.91, 31.01], [1.29, 4.45, 29.13], [6.39, 5.18, 28.22], [3.47, 3.73, 25.49], [4.2, 5.92, 26.38], [6.38, 1.54, 37.78], [5.65, 6.64, 36.82], [4.93, 0.81, 34.88], [7.11, 0.09, 33.88], [5.66, 6.64, 31.99], [6.39, 1.54, 31.01], [7.11, 0.08, 29.13], [4.93, 0.81, 28.22], [4.95, 0.81, 25.44], [1.28, 4.45, 26.38], [3.47, 0.09, 37.78], [2.74, 5.19, 36.82], [2.01, 6.64, 34.88], [4.2, 5.91, 33.88], [2.75, 5.18, 31.99], [3.47, 0.08, 31.01], [4.2, 5.91, 29.13], [2.02, 6.64, 28.22], [6.38, 5.19, 25.44], [7.12, 0.08, 26.39], [2.02, 3.0, 37.78], [1.29, 0.82, 36.82], [0.56, 2.27, 34.88], [2.74, 1.54, 33.88], [1.29, 0.81, 31.99], [2.02, 2.99, 31.01], [2.74, 1.54, 29.13], [0.56, 2.27, 28.22], [0.56, 2.26, 25.45], [2.75, 1.53, 26.37], [4.93, 4.46, 37.78], [4.2, 2.27, 36.82], [3.47, 3.73, 34.88], [5.65, 3.0, 33.88], [4.2, 2.27, 31.99], [4.93, 4.45, 31.01], [5.66, 2.99, 29.13], [3.47, 3.72, 28.22], [2.01, 6.63, 25.43], [5.66, 3.0, 26.38]], "largest_force_eV_per_A": 0.026}, "notes_on_the_results": {"warnings": ["TaP has few states at its Fermi level, which its faces, strain or doping can therefore move, and it's calculated without spin–orbit coupling.", "The joined cell has rearranged, moving an atom of Ta in TaP by 2.0 Å, and another search could end elsewhere.", "Alone, the slab of TaP has rearranged, moving an atom of Ta by 2.0 Å, much as in the joined cell. Its bare levels are that slab's, and the work is measured against it.", "The new slab is one more start, and not a search of the face's reconstructions, and the second joined cell is one more placing. A lower joined cell would have a higher work, and could have another line-up and dipole. The comparison with measurements had each search's own bare slabs and joined cell, so it doesn't test a work that is found this way."]}, "run_times": ["structure search with the learned potential PET-MAD and D3 (106 atoms): 128 s on 16 vCPUs (AMD EPYC).", "r²SCAN+rVV10 potentials and edges of a bulk crystal in our DFT code (2 atoms): 6 s on 16 vCPUs (Intel Xeon).", "HSE06 band edges of a bulk crystal in our DFT code (2 atoms): 6 s on 16 vCPUs (Intel Xeon).", "r²SCAN+rVV10 relaxation of a slab in our DFT code (106 atoms): 1,564 s on 16 vCPUs (Intel Xeon).", "r²SCAN+rVV10 single point of a slab in our DFT code (106 atoms): 707 s on 60 vCPUs (AMD EPYC).", "r²SCAN+rVV10 relaxation of a slab in our DFT code, 2 runs (50 to 56 atoms): 28 to 39 s each on 16 vCPUs (AMD EPYC, Intel Xeon).", "r²SCAN+rVV10 single point of a slab in our DFT code, 2 runs (50 to 56 atoms): 96 to 113 s each on 16 vCPUs (Intel Xeon).", "r²SCAN+rVV10 single point of a slab in our DFT code, 2 runs (106 atoms): 271 to 459 s each on 32 vCPUs (AMD EPYC).", "r²SCAN+rVV10 single point of a slab in our DFT code, 3 runs (50 to 56 atoms): 77 to 177 s each on 16 vCPUs (Intel Xeon).", "potentials and band edges of a bulk crystal in our DFT code, in r²SCAN+rVV10 (2 atoms): 6 s on 16 vCPUs (Intel Xeon).", "r²SCAN+rVV10 relaxation of a slab in our DFT code (50 atoms): 82 s on 8 vCPUs (AMD EPYC).", "search of a film's placings with the learned potential PET-MAD and D3 (106 atoms): 46 s on 16 vCPUs (AMD EPYC).", "r²SCAN+rVV10 relaxation of a slab in our DFT code (106 atoms): 142 s on 16 vCPUs (AMD EPYC).", "HSE06 band edges of SrO, at listed points and over the zone, in our DFT code (2 atoms): 7 s on 16 vCPUs (Intel Xeon)."]}